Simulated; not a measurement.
{"series": "Adsorption of ZrCl4 on rutile TiO₂(110)", "what_changes": "how the surface is ended", "about": "These values are gathered from the members' own records, and the series may have further members that aren't given here. A pair of members is compared in the methods that have both. The methods disagree on it if two put it in opposite orders, each by more than any stated margin, and it's otherwise too close to tell if one is within that margin. Signs are counted likewise. A percentage is null where the mean size is within the margin. Agreement between methods doesn't show that they're right.", "quantities": [{"quantity": "adsorption energy, in eV", "methods_and_checks": ["Plane-wave PAW DFT, with one adsorbate in a periodic slab's cell. A learned potential proposed the poses, r²SCAN+rVV10 relaxed the best, and the other functionals took its lowest structure, which they relaxed again on metals and left as it was elsewhere, so another form may be lower in them. Each value is for the lowest structure found in which the adsorbate stays whole, counted from the clean slab and the free adsorbate, and is negative for binding. A member that reacted in every start, or in effect in its lowest structure, is missing. Reactions weren't searched for and no barrier was calculated, so a member with no remark on a lower product may be only metastable too. Members can also differ in their cell, as each one's coverage shows, and unlike surfaces in their slab's thickness and in how fully they're ended."], "members": [{"member": "bare rutile TiO₂(110)", "note": "0.9 per nm²; Zr bonded to the surface's O at 2.10 Å; the search also met a lower product of a reaction, at -3.08 eV in r²SCAN+rVV10; its class is unchecked against measurements", "r²SCAN+rVV10": -2.27, "rev-vdW-DF2": -1.86, "RPBE-D3": -1.58, "HSE06-D3": -2.59, "ωB97M-V": -2.41}, {"member": "chlorinated rutile TiO₂(110), with 2.6 terminal Cl and 2.6 bridging Cl per nm²", "note": "0.9 per nm²; Cl bonded to the surface's Ti at 2.51 Å; its class is unchecked against measurements", "r²SCAN+rVV10": -1.1, "rev-vdW-DF2": -0.85, "RPBE-D3": -0.7, "HSE06-D3": -1.34, "ωB97M-V": -1.18}, {"member": "fluorinated rutile TiO₂(110), with 5.2 terminal F and 5.2 bridging F per nm²", "note": "0.9 per nm²; Cl bonded to the surface's Ti at 2.48 Å; counted from a metastable form of the clean slab; its class is unchecked against measurements", "r²SCAN+rVV10": -0.71, "rev-vdW-DF2": -0.44, "RPBE-D3": -0.22, "HSE06-D3": -0.81, "ωB97M-V": -0.71}], "agreement": {"margin": 0.05, "all methods": {"on_each_member's_sign": {"agree": 3, "disagree": 0}, "on_each_pair's_order": {"agree": 3, "disagree": 0}}, "rev-vdW-DF2 against r²SCAN+rVV10": {"on_each_member's_sign": {"agree": 3, "disagree": 0}, "on_each_pair's_order": {"agree": 3, "disagree": 0}, "mean_difference": 0.31, "mean_absolute_difference_as_percent_of_the_mean_size": 22.8, "mean_absolute_difference_in_changes_between_members_as_percent_of_their_mean_size": 10.3}, "RPBE-D3 against r²SCAN+rVV10": {"on_each_member's_sign": {"agree": 3, "disagree": 0}, "on_each_pair's_order": {"agree": 3, "disagree": 0}, "mean_difference": 0.527, "mean_absolute_difference_as_percent_of_the_mean_size": 38.7, "mean_absolute_difference_in_changes_between_members_as_percent_of_their_mean_size": 18.6}, "HSE06-D3 against r²SCAN+rVV10": {"on_each_member's_sign": {"agree": 3, "disagree": 0}, "on_each_pair's_order": {"agree": 3, "disagree": 0}, "mean_difference": -0.22, "mean_absolute_difference_as_percent_of_the_mean_size": 16.2, "mean_absolute_difference_in_changes_between_members_as_percent_of_their_mean_size": 14.1}, "ωB97M-V against r²SCAN+rVV10": {"on_each_member's_sign": {"agree": 3, "disagree": 0}, "on_each_pair's_order": {"agree": 3, "disagree": 0}, "mean_difference": -0.0733, "mean_absolute_difference_as_percent_of_the_mean_size": 5.4, "mean_absolute_difference_in_changes_between_members_as_percent_of_their_mean_size": 9.0}}}]}